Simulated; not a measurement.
{"formula": "CsRuO4", "space_group": "I4_1/a", "property": "effective masses", "method": {"name": "r²SCAN without spin–orbit coupling or phonons, as the bare bands' conductivity masses, averaged over each edge's carriers at 300 K", "program": "The DFT code and BoltzTraP2 26.3.1"}, "notes": ["A carrier's mass is the harmonic mean over directions.", "The distance to the next band is the least at one k-point, among the states within 0.1 eV of the edge.", "The masses are averaged over magnetic domains.", "The moments are held in their order, which a real crystal may have lost at 300 K. Another order, even of nearly the same energy, can halve or double a heavy mass.", "Values are capped at 50 mₑ. A heavier mass is only rough, and the interpolation's noise can make it far too light.", "The remaining notes are on the crystal's structure and ground state.", "r²SCAN can choose the wrong magnetic order, or give one to a crystal that really has none."], "caution": "Some of these results are doubtful; see the notes after them.", "values": {"electron_mass_mₑ": 6.9, "electron_masses_by_direction_mₑ": {"in the ab plane": 7.3, "along c": 6.1}, "electron_density_of_states_mass_mₑ": 5.0, "effective_density_of_conduction_states_at_300_K_per_cm3": 2.8e+20, "distance_to_the_next_conduction_band_of_its_spin_eV": 0.03, "hole_mass_mₑ": 39, "hole_masses_by_direction_mₑ": {"in the ab plane": 30, "along c": "over 50"}, "hole_density_of_states_mass_mₑ": 23, "effective_density_of_valence_states_at_300_K_per_cm3": 2.8e+21, "distance_to_the_next_valence_band_of_its_spin_eV": 0.0}, "structure": {"origin_choice": 2, "cell": {"a": 5.866, "c": 14.602}, "sites": [["Cs", "4a", 0, 0.25, 0.125], ["Ru", "4b", 0, 0.25, 0.625], ["O", "16f", 0.0439, 0.0067, 0.6888]], "relaxed_in": "r²SCAN", "starting_structure": "a guess, made by putting other elements into another crystal's structure, and relaxing or resizing it with learned potentials"}, "ground_state": {"method": "r²SCAN", "program": "dft", "energy_above_hull_meV_per_atom": 0, "magnetic_order": "antiferromagnetic"}, "notes_on_the_results": {"notes": ["Holes: 29.7 mₑ in the ab plane and 100 along c, with a harmonic mean of 38.8. Their density-of-states mass, with all bands and valleys, is 23.2 mₑ. At the edge's own wavevector, the next band of its spin lies 0.03 eV lower. Among the states within 0.1 eV of the edge, that vertical distance falls to zero.", "The gap of these bands, 0.21 eV, is well under HSE06's, 1.61, but HSE06 can overstate the gaps of such compounds, so either may be the nearer.", "The real crystal may be a metal, without these band edges.", "The magnetic cell is twice as large as the crystal's primitive cell. That folds the bands, so the next band can be the same one, brought from another wavevector.", "The remaining notes are on the crystal's structure and ground state.", "The crystal's relaxation moved far from the starting structure.", "Without a U, the gap in r²SCAN of a compound with moments on an open d shell can be several times too narrow.", "The ground state leaves out spin–orbit coupling, which is strong on Ru, and can change or remove the moments, and with them the order and any gap."], "on_the_method": {"known_error": "We have no test on magnets or on bands as narrow as its electrons' and holes', whose masses depend strongly on the functional, and whose real carriers often hop as small polarons."}}, "run_times": {"this_property": ["r²SCAN single point with band energies, 5 runs (24 atoms, 216 k-points, spin-polarised): from 56 s (bands at 1 k-point) to 2.5 min (bands at 320 k-points) on 16 vCPUs, summing to 7.9 min.", "BoltzTraP2, band interpolation and Boltzmann transport (24 atoms, 12 bands, 205 irreducible k-points): 3 s on 4 vCPUs (AMD EPYC).", "Together these used 2.1 vCPU-hours."]}}